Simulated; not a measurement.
{"property": "nucleation of a metal on a surface: a small cluster, flat against heaped", "metal": "Re", "atoms": 5, "substrate": "Cu(100)", "series": ["Re clusters on Cu(100), by the number of atoms", "Clusters of 5 atoms on Cu(100), by the metal", "Clusters of 5 Re atoms, by the substrate"], "slab": "The slab was cut from the bulk crystal, and its lowest 32 atoms are held. Its cell has 80 atoms.", "method": "Plane-wave PAW DFT, with a dipole correction, a 3×3 k-mesh and 0.15 eV of Gaussian smearing, from which the energies are extrapolated to none. r²SCAN+rVV10 (cutoff 450 eV) chose the structures. RPBE (420 eV) and PBEsol (420 eV) relaxed those again wherever they give a value, with no wider search. Each of these has its own lattice constant. In the DFT code each final energy had a search for lower electronic states with collinear spins, which doesn't try every magnetic order. There is no spin–orbit, zero-point or thermal term, and no vibrations were calculated. The free atom is in each method's lowest state, which needn't be the real atom's.", "search": "The learned potentials PET-MAD-S v1.6.0 and PET-OMat-S v1.0.0 (with D3) relaxed 200 random, grown and altered starts, and any that split or came within 4.3 Å of its periodic image was dropped. r²SCAN+rVV10 at 450 eV on a 2×2 k-mesh shifted off Γ began to relax 10 of their low structures, and went on with 3, of which 2 had the full settings. A potential also chose some of the relaxations' steps, but every structure here ends on DFT's own forces (at most 0.06 eV/Å, or 0.08 in the other relaxed methods).", "definitions": "A cluster is heaped if an atom sits on top of others, or stands over 1.2 Å above one and clearly further from the slab, so an upright one counts. Any other is called flat, and can be tilted, puckered or even three-dimensional. Either may be a saddle. One under which a bond of the slab has parted counts apart, as reacted. Reactions, alloying and defects weren't searched for. But for their difference, the energies are of the lower of flat and heaped, and a positive binding is a gain.", "known_errors": "This method missed our own marks against measurements. In r²SCAN+rVV10, dimers' binding on metals had a median error of 47% (0.09 eV; always guessing the measured median gives 34%), too strong in 6 of 14, with the right sign in 10 of 11 changes over 0.1 eV. Lone atoms' binding, nearly all on metals, had a median error of 26% (0.53 eV; always guessing the measured median gives 15%), too strong in 21 of 26, with the right sign in 48 of 62 changes over 0.1 eV. Whether the flat cluster of six is the lower gave the observed wetting in 50 of 59 pairs, and wrongly said 'wets' in 9 and 'does not wet' in 0, while guessing that metals alone are wetted gets 50. No nitride, silica or passivated face was among these. A search of twice the effort from another seed, on 25 random pairs of this sort, ended over 0.1 eV lower for 8 of 129 structures and as much higher for 1 (by at most 1.2 eV, or 11% of that one's binding against free atoms). It found 6 forms that the first hadn't, and missed 3. With a denser mesh (and a metal one layer thicker) or a wider sheet, the binding per atom of 12 clusters of four against free atoms moved by at most 0.09 eV (2%). Heaped less flat moved by at most 0.11 eV (10% of its mean size), but for one case whose new search missed the lowest heap, by 2.0 eV.", "energies_eV": {"heaped less flat, for the whole cluster (positive if flat is lower)": {"r²SCAN+rVV10": -0.71, "RPBE": -1.15, "PBEsol": -1.05}, "binding per atom, against lone adatoms": {"r²SCAN+rVV10": 2.18, "RPBE": 2.34, "PBEsol": 2.65}, "binding of the last atom, against a lone adatom": {"r²SCAN+rVV10": 2.13, "RPBE": 2.58, "PBEsol": 2.85}, "energy per atom over the bulk metal": {"r²SCAN+rVV10": 2.21, "RPBE": 2.02, "PBEsol": 2.19}, "binding per atom, against free atoms": {"r²SCAN+rVV10": 5.75, "RPBE": 5.02, "PBEsol": 6.6}, "binding against two clusters, of 3 and 2 atoms": {"r²SCAN+rVV10": 3.82, "RPBE": 4.12, "PBEsol": 4.43}}, "agreement_on_the_sign": {"heaped less flat, for the whole cluster (positive if flat is lower)": "all 3 methods agree", "binding per atom, against lone adatoms": "all 3 methods agree"}, "structures_in_r²SCAN+rVV10": {"surface_cell_ang": [[10.07, 0.0], [0.0, 10.07]], "flat": {"shape": "planar", "raised_atoms": 0, "distances_between_neighbours_ang": [2.33, 2.34, 2.35, 2.38, 2.45, 3.26], "each_atom's_nearest_in_the_slab_ang": ["Cu 2.60, Cu 2.61, Cu 2.63, Cu 2.64", "Cu 2.58, Cu 2.59, Cu 2.61, Cu 2.65", "Cu 2.56, Cu 2.59, Cu 2.59, Cu 2.63", "Cu 2.51, Cu 2.54, Cu 2.56, Cu 2.56", "Cu 2.57, Cu 2.60, Cu 2.60, Cu 2.65"], "heights_over_the_clean_slab's_highest_atom_but_H_ang": [1.84, 1.85, 1.86, 1.83, 1.88], "largest_move_of_a_slab_atom_but_H_ang": 0.15, "bader_charge_e": 0.09, "atoms'_Hirshfeld_moments_muB": [-0.4, 0.9, 1.1, 2.4, -0.7], "moment_of_the_cell_muB": 3.4, "work_function_eV": 4.71, "binding_within_the_cluster_lifted_off_and_frozen_eV": 14.14, "binding_of_that_frozen_cluster_to_the_slab_eV": 13.89, "distance_to_its_periodic_image_ang": 5.2, "atoms_from_its_middle_ang": ["Re -0.88 -0.49 -0.01", "Re 1.47 -0.46 0.00", "Re -0.97 1.95 0.01", "Re -0.99 -2.87 -0.02", "Re 1.36 1.87 0.02"], "nearest_slab_atoms_ang": ["Cu -2.37 -1.74 -1.78", "Cu 0.31 -1.79 -1.92", "Cu -2.33 0.77 -1.81", "Cu -2.30 -4.26 -1.73", "Cu 0.25 -4.27 -1.78", "Cu 0.24 0.77 -2.00", "Cu 2.83 0.77 -1.82", "Cu 2.79 -1.75 -1.82", "Cu 0.24 3.36 -1.79", "Cu -2.29 3.31 -1.76", "Cu 2.75 3.28 -1.75"]}, "heaped": {"shape": "three-dimensional", "raised_atoms": 1, "distances_between_neighbours_ang": [2.43, 2.43, 2.43, 2.43, 2.44, 2.45, 2.45, 2.45], "each_atom's_nearest_in_the_slab_ang": ["Cu 3.64", "Cu 2.56, Cu 2.57, Cu 2.57, Cu 2.57", "Cu 2.56, Cu 2.57, Cu 2.57, Cu 2.57", "Cu 2.56, Cu 2.57, Cu 2.57, Cu 2.57", "Cu 2.56, Cu 2.57, Cu 2.57, Cu 2.57"], "heights_over_the_clean_slab's_highest_atom_but_H_ang": [3.55, 1.81, 1.81, 1.81, 1.81], "largest_move_of_a_slab_atom_but_H_ang": 0.11, "bader_charge_e": 0.4, "atoms'_Hirshfeld_moments_muB": [0.0, 0.5, -0.5, 0.5, -0.5], "moment_of_the_cell_muB": 0.0, "work_function_eV": 4.21, "binding_within_the_cluster_lifted_off_and_frozen_eV": 16.39, "binding_of_that_frozen_cluster_to_the_slab_eV": 12.35, "distance_to_its_periodic_image_ang": 7.6, "atoms_from_its_middle_ang": ["Re 0.00 0.00 1.39", "Re 1.22 -1.22 -0.35", "Re 1.22 1.21 -0.35", "Re -1.22 1.22 -0.35", "Re -1.21 -1.22 -0.35"], "nearest_slab_atoms_ang": ["Cu 0.00 0.00 -2.25", "Cu 2.63 0.00 -2.12", "Cu 0.00 -2.63 -2.12", "Cu -2.56 2.56 -2.08", "Cu 0.00 2.63 -2.12", "Cu -2.56 -2.56 -2.08", "Cu -2.63 0.00 -2.12", "Cu 2.56 -2.56 -2.08", "Cu 2.56 2.56 -2.08"]}}, "lone_adatom": {"binding_against_the_free_atom_eV": {"r²SCAN+rVV10": 3.56, "RPBE": 2.68, "PBEsol": 3.95}, "in_r²SCAN+rVV10": {"each_atom's_nearest_in_the_slab_ang": ["Cu 2.48, Cu 2.49, Cu 2.49, Cu 2.49"], "heights_over_the_clean_slab's_highest_atom_but_H_ang": [1.73], "largest_move_of_a_slab_atom_but_H_ang": 0.07, "bader_charge_e": 0.06, "atoms'_Hirshfeld_moments_muB": [3.6], "moment_of_the_cell_muB": 4.1, "work_function_eV": 4.42}}, "free_atom's_unpaired_electrons": {"r²SCAN+rVV10": 5.0, "RPBE": 5.0, "PBEsol": 5.0}, "bulk_metal_cohesive_energy_eV": {"r²SCAN+rVV10": 7.96, "RPBE": 7.04, "PBEsol": 8.79}, "clean_slab_in_r²SCAN+rVV10": {"work_function_eV": 4.6}, "other_runs": "Those of the lone adatom, the clean slab and the other references are in this pair's record of two atoms, and each smaller cluster's in its own.", "run_times": ["search for a cluster's structures on the learned potential PET-MAD-S v1.6.0 (85 atoms): 636 s on 8 vCPUs (AMD EPYC).", "search for a cluster's structures on the learned potential PET-OMat-S v1.0.0 (85 atoms): 253 s on 8 vCPUs (Intel Xeon).", "r²SCAN+rVV10 points of a first look at a cluster (first steps chosen on PET-MAD-S v1.6.0, corrected to them), in the DFT code, 4 runs (85 atoms): 25 to 33 s each on one H100.", "r²SCAN+rVV10 points of a first look at a cluster (first steps chosen on PET-OMat-S v1.0.0, corrected to them), in the DFT code, 6 runs (85 atoms): 23 to 26 s each on one H100.", "r²SCAN+rVV10 points that relax a cluster (first steps chosen on PET-OMat-S v1.0.0, corrected to them), in the DFT code (85 atoms): 36 s on one H100.", "r²SCAN+rVV10 points that relax a cluster (first steps chosen on PET-MAD-S v1.6.0, corrected to them), in the DFT code, 2 runs (85 atoms): 43 to 52 s each on one H100.", "r²SCAN+rVV10 points that relax a cluster, with the search for lower states (first steps chosen on PET-OMat-S v1.0.0, corrected to them), in the DFT code (85 atoms): 91 s on one H100.", "r²SCAN+rVV10 points that relax a cluster, with the search for lower states (first steps chosen on PET-MAD-S v1.6.0, corrected to them), in the DFT code (85 atoms): 89 s on one H100.", "RPBE points that relax a cluster, with the search for lower states (first steps chosen on PET-OMat-S v1.0.0, corrected to them), in the DFT code (85 atoms): 66 s on one H100.", "PBEsol points that relax a cluster, with the search for lower states (first steps chosen on PET-OMat-S v1.0.0, corrected to them), in the DFT code (85 atoms): 75 s on one H100.", "r²SCAN+rVV10 single points of a cluster lifted off its slab, with the search for lower states, in the DFT code, 2 runs (5 atoms): 16 to 24 s each on one H100.", "RPBE points that relax a cluster, with the search for lower states (first steps chosen on PET-MAD-S v1.6.0, corrected to them), in the DFT code (85 atoms): 80 s on one H100.", "PBEsol points that relax a cluster, with the search for lower states (first steps chosen on PET-MAD-S v1.6.0, corrected to them), in the DFT code (85 atoms): 39 s on one H100."]}